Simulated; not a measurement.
{"series": "Core-level shifts of the host's atoms around a guest on a site of Cd next to Na on a site of Cd in zinc-blende CdTe", "what_changes": "the guest and the charge, and with them at times the shape or the kind of site", "about": "These values are gathered from the members' own records, and the series may have further members that aren't given here. A pair of members is compared in the methods that have both. The methods disagree on it if two put it in opposite orders, each by more than any stated margin, and it's otherwise too close to tell if one is within that margin. Signs are counted likewise. A percentage is null where the mean size is within the margin. Agreement between methods doesn't show that they're right.", "quantities": [{"quantity": "the Te 3d shift of the defect's own Te, or else of the one whose bonds it changes most, or if our count of bonds finds none, of the one within 5.5 Å that has the largest initial-state shift, against its own site in the perfect crystal (or, if it's on none, the mean of the sites), in eV", "methods_and_checks": ["Each is a ΔSCF shift in VASP, with a whole core hole, on r²SCAN's structure in a cell of 216 sites, and is positive for a higher binding energy. A small v is a vacancy. This method missed its lab check: r²SCAN's shifts of hosts' atoms were a mean 56% off those measured for the same bonds at surfaces, at interfaces and in films, mostly too large at charged defects and too small at neutral ones, and its shifts of guests were 89% off. That of Si–H in silicon had the wrong sign, and no metal's line was checked."], "members": [{"member": "Ag_Cd–Na_Cd(0)", "note": "The Te is on or near a site of its own, 2.4 Å from the nearest part of the defect, and has 1 Te at 2.80 Å, 2 Cd at 2.91 Å and 1 Na at 3.09 Å. Another Te's initial-state shift in r²SCAN is the other way, -0.46 eV against this one's +0.56. With the hole the lowest empty level lies only 0.15 eV in r²SCAN and 0.12 eV in PBEsol above the highest filled one, at this k-point. So some charge may have fallen towards that hole, or another final state may lie close by, and this shift is less sure.", "r²SCAN": 0.55, "HSE06": 0.61, "PBEsol": 0.44}, {"member": "In_Cd–Na_Cd(0)", "note": "The Te is on or near a site of its own, 2.8 Å from the nearest part of the defect, and has 1 In at 2.78 Å, 2 Cd at 2.85 Å and 1 Na at 2.98 Å. Another Te's initial-state shift in r²SCAN is the other way, +0.37 eV against this one's -0.07.", "r²SCAN": -0.01, "HSE06": -0.01, "PBEsol": -0.04}, {"member": "Na_Cd–Na_Cd(0)", "note": "The Te is on or near a site of its own, 2.4 Å from the nearest part of the defect, and has 1 Te at 2.80 Å, 2 Cd at 2.90 to 2.91 Å and 1 Na at 3.11 Å. Another Te's initial-state shift in r²SCAN is the other way, -0.47 eV against this one's +0.53. With the hole the lowest empty level lies only 0.17 eV in r²SCAN and 0.14 eV in PBEsol above the highest filled one, at this k-point. So some charge may have fallen towards that hole, or another final state may lie close by, and this shift is less sure.", "r²SCAN": 0.52, "HSE06": 0.58, "PBEsol": 0.42}], "agreement": {"margin": 0.1, "all methods": {"on_each_member's_sign": {"agree": 2, "disagree": 0, "too_close_to_tell": 1}, "on_each_pair's_order": {"agree": 2, "disagree": 0, "too_close_to_tell": 1}}, "HSE06 against r²SCAN": {"on_each_member's_sign": {"agree": 2, "disagree": 0, "too_close_to_tell": 1}, "on_each_pair's_order": {"agree": 2, "disagree": 0, "too_close_to_tell": 1}, "mean_difference": 0.04, "mean_absolute_difference_as_percent_of_the_mean_size": 11.1, "mean_absolute_difference_in_changes_between_members_as_percent_of_their_mean_size": 10.7}, "PBEsol against r²SCAN": {"on_each_member's_sign": {"agree": 2, "disagree": 0, "too_close_to_tell": 1}, "on_each_pair's_order": {"agree": 2, "disagree": 0, "too_close_to_tell": 1}, "mean_difference": -0.08, "mean_absolute_difference_as_percent_of_the_mean_size": 22.2, "mean_absolute_difference_in_changes_between_members_as_percent_of_their_mean_size": 14.3}}}]}